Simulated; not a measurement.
{"formula": "K2NiVS4", "space_group": "Fddd", "property": "magnetic ground state among collinear orders", "method": {"name": "r²SCAN", "program": "dft", "known_error": "On insulators without a U in our tests, it told rightly whether a magnet has a net moment or is an antiferromagnet in 124 of 135, missed measured ordered moments by 0.4 μB on average, and gave an order to 9 of 22 that really have none. Its competing phases and elements may have used any of our builds. Put on one zero, their energies agreed within 0.13 meV per atom in nine of ten, but about one magnetic run in fifty ended in another state."}, "notes": ["The moments are spins alone, and a site's is that within a sphere whose radius is about 0.4 of its atom's shortest bond.", "r²SCAN's large moments can open a gap in a chalcogenide or pnictide of Fe, Co or Ni that is really a metal, as FeSe is, though a real gap may also be over twice as wide."], "caution": "Some of these results are doubtful; see the notes after them.", "values": {"magnetic_order": "ferromagnetic", "kind_of_order_is_decided_in_this_method": false, "net_moment_μB_per_formula_unit": 1.0, "magnetisation_T": 0.059, "site_moments_μB": {"Ni": 0.85, "V": -0.17, "S": 0.05}, "list_of_orders": [{"order": "spins opposed in all of the Ni–Ni pairs at 5.37 Å, 1/4 at 6.70 Å and half at 6.93 Å", "energy_meV_per_magnetic_atom": -0.9}, {"order": "spins opposed in all of the Ni–Ni pairs at 5.37 Å, 3/4 at 6.70 Å and half at 6.93 Å", "energy_meV_per_magnetic_atom": -0.7}, {"order": "parallel spins", "energy_meV_per_magnetic_atom": 0}, {"order": "spins opposed in none of the Ni–Ni pairs at 5.37 Å, half at 6.70 Å and none at 6.93 Å", "energy_meV_per_magnetic_atom": 0.1}]}, "structure": {"origin_choice": 2, "cell": {"a": 5.375, "b": 12.843, "c": 22.831}, "sites": [["K", "16g", 0.125, 0.125, 0.4466], ["Ni", "8a", 0.125, 0.125, 0.125], ["V", "8b", 0.125, 0.125, 0.625], ["S", "32h", 0.114, 0.2786, 0.9291]], "relaxed_in": "r²SCAN", "starting_structure": "a guess, made by putting other elements into another crystal's structure, and relaxing or resizing it with learned potentials"}, "ground_state": {"method": "r²SCAN", "program": "dft", "energy_above_hull_meV_per_atom": 0}, "notes_on_the_results": {"notes": ["By their coarse meshes of k-points, the list's energies can be several meV off.", "The magnetic order is undecided, since the lowest states are too close to rank with confidence. One of them has opposed spins and no net moment, and the values are for another.", "This is the lowest state found from seven collinear starts. The list's distances and energies, per Ni, are from rougher runs with fewer k-points, on the structure to which parallel spins first relaxed. With the two compared states relaxed and with the full k-points, the best other state (spins opposed in none of the pairs at 5.37 Å, all at 6.70 Å and none at 6.93 Å) lies 0.2 meV per Ni higher. In the rougher runs, an opposed order at −0.7 meV per Ni has a gap in r²SCAN that is 0.14 eV wider than parallel spins'. The list leaves out further states, from +0.2 up.", "Parallel spins gain 10.6 meV per Ni by a distortion that changes the crystal's symmetry, to which an opposed order led, and the comparison allows for that.", "A distortion to a lower symmetry shifts atoms by up to 0.05 Å, which is averaged out in the structure that is given."]}}